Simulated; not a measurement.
{"material": "R-3 CaPdF₆(11-20) on I4/mmm Ba₂ZnN₂(001)", "family": "junctions of semiconductors and insulators", "design": {"substrate": "Ba2ZnN2", "film": "CaPdF6", "fit": 1}, "method": "Our DFT code. r²SCAN+rVV10 with PAW at 480 eV and a dipole correction, on two stoichiometric slabs that meet at one interface, in vacuum. A metal's slab is about 12 Å thick, and another's about 18 to 22 Å, or less in the densest crystals. The learned potential PET-MAD, with D3, thins the strained film, relaxes each slab's far face, and searches the placings of a few stored endings. It moves a magnetic metal, and some other magnets, only as a whole, and those thin as a usual metal does. For up to three pairs of endings, DFT then relaxes up to 6 Å on each side of the interface, with the rest of the film rigid, and the same atoms of each slab alone. The values are those of the pair with the highest work of separation less the cost of its two cuts, which is the potential's less what the bare slabs gain in DFT. Band edges are the unstrained bulk crystals' in HSE06, plus spin–orbit shifts from r²SCAN in VASP where an element is as heavy as Cu (in a magnet, only with Se, Br, Te or I). They are lined up by the atoms' potentials in each slab's middle, and followed to the interface along any field there. Where a metal's carriers enter r²SCAN's own bands, they are read just behind the relaxed atoms. The crystals were relaxed once beforehand in VASP's r²SCAN+rVV10, and PET-MAD ranked their faces.", "check_against_measurements": {"summary": "The valence offsets were compared with published measurements on 103 pairs, whatever face was measured, and the conduction offsets on 40, many of them derived from measured gaps. They were 0.91 and 0.93 eV off (root mean square). Half of the valence offsets were within 0.38 eV, but 19 missed by over 1 eV, and the worst by 3.9 eV. Sorted afterwards, those with a face that is said to be made neutral by a partly filled plane, or with a warning of a field, did no better than predicting no change, and those with a gap of over 6 eV were about 1.2 eV off. The work and the dipole are unchecked. About a fifth of the library was added after this comparison: most of its magnets, ordered alloys and semimetals, every crystal of over 24 atoms, and those with Pr, Nd or a noble gas.", "properties": {"valence offset": {"bar": "missed, with a mean error in a change of 0.92 eV, against a bar of 0.35 and 1.76 for predicting no change", "least_change_taken_as_resolved": "0.95 eV"}, "conduction offset": {"bar": "missed, with a mean error in a change of 0.70 eV, against a bar of 0.35 and 1.42 for predicting no change", "least_change_taken_as_resolved": "0.95 eV"}}}, "known_limit": "Our DFT code often warns that a k-mesh, which is shifted off Γ, lacks the crystal's symmetry. For 107 bulk crystals with that warning, the HSE06 gaps were within 0.1 eV of VASP's. Its effect on the slabs is untested.", "no_result": "In the learned potential PET-MAD the two crystals' atoms mix at once, so the search found no abrupt interface.", "run_times": ["r²SCAN+rVV10 potentials and edges of a bulk crystal in our DFT code, 2 runs (5 to 8 atoms): 5 to 11 s each on 16 vCPUs (AMD EPYC, Intel Xeon).", "HSE06 band edges of a bulk crystal in our DFT code, 2 runs (5 to 8 atoms): 9 to 24 s each on 16 vCPUs (AMD EPYC, Intel Xeon)."]}